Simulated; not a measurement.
{"property": "local vibrational modes of a defect", "host": "polar orthorhombic HfO₂", "formula": "HfO2", "defect": "C on a site of O paired with Mg on a site of Hf", "symbol": "C_O–Mg_Hf", "charge": "+4", "space_group_of_the_host": "Pca2_1", "series": ["Local modes of C on a site of O paired with another defect, in polar orthorhombic HfO₂", "Local modes of C_O–Mg_Hf in polar orthorhombic HfO₂, by charge", "Local modes of C_O–Mg_Hf(+4) across hosts"], "method": "Every value is calculated by DFT, and not measured, in the plane-wave PAW program VASP 6.6.1, and is in the meta-GGA r²SCAN unless it's under another method's name. The cell has 96 sites, on the lattice of r²SCAN in our DFT code, with one mean-value k-point, a cutoff of 500 eV and the PAW files C_GW_new, Hf_sv_GW, Mg and O_GW_new. Its charge has a uniform background, and its forces no correction for that. Each run began with a rough one in PBEsol, from neutral atoms, whose mismatch in charge can set off a BRMIX warning there. The form and spin that it starts from were the lowest at this charge in HSE06, in a search of many sites, shapes and spins in our DFT code, on an earlier build, in which this charge is stable for some Fermi levels. That leaves out states whose carrier spreads into the host's bands. Such a search misses a lower form in about 4% of cases. r²SCAN relaxed that start, and moved each light atom (C#2 and Mg#1) by ±0.02 Å along three axes. The other force constants began as the perfect supercell's in r²SCAN, with guessed springs for new bonds. Those that a local mode needs were then calculated, by further moves along it, until at least 95% of it lay along calculated moves. That analysis is by our own code. To compare methods, the screened hybrid HSE06 and the GGAs PBEsol and RPBE were each set to relax the defect in that cell, and to move it there along the highest of those modes, up to three (only the highest of a degenerate set), allowing for a small change in their shape. All keep that one lattice. Each method's own would change its values. There is no dispersion term, spin–orbit coupling, temperature or zero-point expansion of the lattice.", "lab_check": "For modes of heavier atoms, r²SCAN passed a check against 45 measured lines in semiconductors, with none in an oxide. It found no mode for one. Its harmonic values of the rest were 2.0% off on average and 9% at worst, and its changes between defects in one host were 8% off, with the right sign in 269 of the 270 that were over 3%. HSE06 was about 2% off, and PBEsol and RPBE 3 to 4% too low. Over both H and heavier atoms, 45 isotope shifts were 4.6% off. Most of the measured lines were read in abstracts, reviews and tables, and no mode in a gap of the host's bands was among them.", "known_error": "In 95 defects in oxides, nitrides and other crystals with wide gaps, a cell of about twice this size changed local modes by 0.5% on average and 2.6% at most, but for one that relaxed otherwise. A 2×2×2 k-mesh changed those of about 120 defects by 0.2% on average and 3% at most. Harder PAW files at 950 eV changed 115 defects' modes by 0.5% on average and 7% at most. Moving every atom changed three defects' by at most 0.2%. A mode near a band's edge can count as local in one cell and not in another, and one can be missed if it's weakly localised, above all in a gap, or if it lies mostly on a displaced neighbour. Under 1,000 cm⁻¹ HSE06's values, which come from its forces, are now and then rough. ", "definitions": "A local mode here lies outside the perfect crystal's phonon bands (over 1% above their top, or in a gap and 2.5% clear of them), and has at least 30% of its kinetic energy on the light atoms and their neighbours. The defect's other atoms may have modes of their own, which are given apart, and only where they were calculated and lie over 2% above the bands. The point group is that of the atoms within about 3 Å of the defect, to 0.05 Å. Modes that it makes degenerate are given as one, at their mean, since the cell's shape and its k-points can split them, and can lower the point group too. Wavenumbers are harmonic unless they're called anharmonic, and are for each element's commonest isotope. Whether a mode shows in infrared absorption or Raman scattering isn't calculated. A light atom's force constants and own wavenumbers are with every other atom held, along its three principal axes, and aren't lines of a spectrum. Its quartiles are those of the wavenumbers among which its kinetic energy along that axis is shared once all atoms move. Inside the host's bands these are rough, since they rest mostly on the perfect crystal's force constants, and are no sharp lines. A small v is a vacancy.", "structure_in_r²SCAN": {"shape": "One Mg lies between the sites, with 4 O at 1.89 to 2.22 Å, 1 C at 2.53 Å and 1 Hf at 2.84 Å. One C lies between the sites, with 3 O at 1.27 to 1.30 Å, 1 Mg at 2.53 Å and 1 Hf at 2.78 Å. A 7-fold site of Hf is empty, 1.20 Å from the Mg and 1.36 Å from the C. A 4-fold site of O is empty, 1.80 Å from the Mg and 3.15 Å from the C. The two empty sites are 2.12 Å apart. Those two atoms are 2.53 Å apart. Of the host's other atoms, these have drawn together: O–Hf from 3.25 to 2.43 Å.", "point_group": "C1", "atoms_Å": {"Mg#1": "0.000 0.000 0.000", "C#2": "0.577 -2.467 0.055", "O#3": "-0.458 -2.819 -0.592", "O#4": "0.561 -2.280 1.339", "O#5": "1.705 -2.251 -0.551", "O#6": "1.296 0.305 -1.348", "O#7": "1.308 0.276 1.363", "O#8": "-1.586 -0.145 -1.096", "O#9": "-0.693 2.024 -0.609", "Hf#10": "2.864 -4.052 0.025", "Hf#11": "-0.246 1.200 -2.557"}, "largest_force_left_eV/Å": 0.009}, "electrons_in_r²SCAN": {"net_spin_μB": 0, "least_gap_within_one_spin_at_the_k_point_eV": 4.25, "energies_of_other_net_spins_above_it_unrelaxed_eV": {"2 μB": 4.25}}, "top_of_the_host's_phonon_bands_in_r²SCAN": "786 cm⁻¹, from the force constants of a perfect cell of 144 sites. Those lack the long-range field of the longest longitudinal optical waves, which may lie higher, or in a gap. Without that field a gap among the optical bands can also close, and a mode in it then isn't listed.", "local_modes": [{"r²SCAN_wavenumber_cm⁻¹": 1488, "degeneracy": 1, "lies": "89% above the host's phonon bands", "motion": "It mainly stretches O#3–C#2.", "shares_of_its_kinetic_energy": {"C#2": 0.71, "O#3": 0.23, "O#4": 0.03, "O#5": 0.02}, "moves_for_a_longest_of_1": {"C#2": "0.82 0.28 0.50", "O#3": "-0.40 -0.14 -0.24", "O#4": "-0.04 -0.04 -0.16", "O#5": "-0.15 -0.04 0.04"}, "changes_of_bonds_with_those_moves": {"C#2–O#3": 1.49, "C#2–O#4": -0.69, "C#2–O#5": -0.68, "C#2–Hf#10": -0.51}, "isotopes_in_r²SCAN": [{"change": "¹³C in place of ¹²C at C#2", "wavenumber_cm⁻¹": 1447, "shift_cm⁻¹": -41.4}, {"change": "¹⁸O in place of ¹⁶O at O#3", "wavenumber_cm⁻¹": 1470, "shift_cm⁻¹": -18.2}], "by_method_cm⁻¹": {"r²SCAN": 1488, "HSE06": 1538, "PBEsol": 1467, "RPBE": 1462}, "methods'_range_as_%_of_their_mean": 5.1}, {"r²SCAN_wavenumber_cm⁻¹": 1378, "degeneracy": 1, "lies": "75% above the host's phonon bands", "shares_of_its_kinetic_energy": {"C#2": 0.73, "O#5": 0.13, "O#4": 0.12}, "moves_for_a_longest_of_1": {"C#2": "-0.51 -0.03 0.86", "O#3": "0.04 0.01 -0.07", "O#4": "0.04 -0.04 -0.35", "O#5": "0.29 0.07 -0.22"}, "changes_of_bonds_with_those_moves": {"C#2–O#4": -1.2, "C#2–O#5": 1.22, "C#2–Hf#10": 0.42}, "isotopes_in_r²SCAN": [{"change": "¹³C in place of ¹²C at C#2", "wavenumber_cm⁻¹": 1339, "shift_cm⁻¹": -39.2}], "by_method_cm⁻¹": {"r²SCAN": 1378, "HSE06": 1431, "PBEsol": 1362, "RPBE": 1344}, "methods'_range_as_%_of_their_mean": 6.3}, {"r²SCAN_wavenumber_cm⁻¹": 1077, "degeneracy": 1, "lies": "37% above the host's phonon bands", "motion": "It's mostly a motion of other atoms, with under a tenth of its kinetic energy on C#2 and Mg#1.", "shares_of_its_kinetic_energy": {"O#5": 0.35, "O#4": 0.35, "O#3": 0.29}, "moves_for_a_longest_of_1": {"C#2": "-0.14 -0.04 -0.10", "O#3": "-0.74 -0.28 -0.46", "O#4": "-0.04 0.10 0.99", "O#5": "0.87 0.13 -0.47"}, "changes_of_bonds_with_those_moves": {"C#2–O#3": 0.74, "C#2–O#4": 1.1, "C#2–O#5": 1.08}, "by_method_cm⁻¹": {"r²SCAN": 1077, "HSE06": 1111, "PBEsol": 1057, "RPBE": 1050}, "methods'_range_as_%_of_their_mean": 5.7}, {"r²SCAN_wavenumber_cm⁻¹": 852, "degeneracy": 1, "lies": "8% above the host's phonon bands", "shares_of_its_kinetic_energy": {"C#2": 0.78, "O#5": 0.09, "O#4": 0.06, "O#3": 0.05}, "moves_for_a_longest_of_1": {"Mg#1": "-0.01 0.05 0.00", "C#2": "0.27 -0.95 0.12", "O#3": "-0.05 0.21 -0.04", "O#4": "-0.03 0.24 -0.01", "O#5": "-0.09 0.27 -0.09"}, "changes_of_bonds_with_those_moves": {"Mg#1–C#2": 1.05, "C#2–Hf#10": -0.77}, "isotopes_in_r²SCAN": [{"change": "¹³C in place of ¹²C at C#2", "wavenumber_cm⁻¹": 826, "shift_cm⁻¹": -25.9}]}], "light_atoms_in_r²SCAN": [{"atom": "C#2", "neighbours_Å": {"O#3": 1.27, "O#4": 1.298, "O#5": 1.298, "Mg#1": 2.534, "Hf#10": 2.783}, "principal_axes": [{"axis": "0.82 0.28 0.50", "force_constant_eV/Å²": 72.5, "own_wavenumber_cm⁻¹": 1281, "quartiles_cm⁻¹": [710, 1490, 1490]}, {"axis": "-0.52 -0.02 0.86", "force_constant_eV/Å²": 62.9, "own_wavenumber_cm⁻¹": 1194, "quartiles_cm⁻¹": [700, 1380, 1380]}, {"axis": "0.25 -0.96 0.13", "force_constant_eV/Å²": 26.4, "own_wavenumber_cm⁻¹": 774, "quartiles_cm⁻¹": [850, 850, 850]}]}, {"atom": "Mg#1", "neighbours_Å": {"O#6": 1.894, "O#7": 1.909, "O#8": 1.933, "O#9": 2.224, "C#2": 2.534, "Hf#11": 2.835}, "principal_axes": [{"axis": "-0.78 -0.06 -0.62", "force_constant_eV/Å²": 23.1, "own_wavenumber_cm⁻¹": 511, "quartiles_cm⁻¹": [360, 440, 640]}, {"axis": "-0.61 -0.12 0.78", "force_constant_eV/Å²": 16.0, "own_wavenumber_cm⁻¹": 426, "quartiles_cm⁻¹": [280, 350, 530]}, {"axis": "0.12 -0.99 -0.06", "force_constant_eV/Å²": 3.21, "own_wavenumber_cm⁻¹": 191, "quartiles_cm⁻¹": [110, 140, 220]}]}], "bonds_by_method_Å": {"mean from C#2 to O#3, O#4 and O#5": {"r²SCAN": 1.289, "HSE06": 1.282, "PBEsol": 1.295, "RPBE": 1.298}, "mean from Mg#1 to O#6, O#7 and O#8": {"r²SCAN": 1.912, "HSE06": 1.913, "PBEsol": 1.923, "RPBE": 1.917}}, "host_crystal": {"primitive_cell_Å": ["0.0000 5.0301 0.0000", "0.0000 0.0000 5.0588", "5.2461 0.0000 0.0000"], "supercell_matrices": {"96 sites": [[0, 0, 2], [1, 2, 0], [-2, 0, 1]]}}, "run_times": ["r²SCAN relaxation, force constants and local modes, in VASP, in the small cell (96 atoms): 6,330 s on 32 vCPUs (AMD EPYC).", "HSE06 relaxation and displacements, in VASP, in the small cell (96 atoms): 7,596 s on 32 vCPUs (AMD EPYC).", "PBEsol relaxation and displacements, in VASP, in the small cell (96 atoms): 1,374 s on 16 vCPUs (AMD EPYC).", "RPBE relaxation and displacements, in VASP, in the small cell (96 atoms): 1,762 s on 16 vCPUs (AMD EPYC).", "r²SCAN single point at another spin, in VASP, in the small cell (96 atoms): 442 s on 32 vCPUs (AMD EPYC)."]}